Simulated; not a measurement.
{"formula": "LuYV2O8", "space_group": "I-4m2", "property": "orbital make-up of the electronic states", "method": {"name": "r²SCAN, with Löwdin's projections of the states", "program": "our DFT code", "known_error": "In our tests on 61 crystals, our DFT code and VASP agreed within 0.05 eV on a centre and 1 point on a share nine times in ten, but another choice of orbitals often changes a share by 10 to 60% of itself, and typically moves a centre by 0.1 eV, or by 0.3 for an early metal's d and 0.7 for a metal's p."}, "notes": ["Our DFT code projects the states on free atoms' orbitals, made orthogonal by Löwdin's method, and our own script averages over energy, so counts and shares are approximate.", "A shell's centre is the mean energy of the middle 80% of its filled states, over all its element's atoms, and its marks are the means around their 10% and 90% points. Its count includes its share of the bonds, so a formally empty shell has one too.", "What a shell has below the lowest energy that is counted, as in the 2s bands of N, O and F, is left out, so its count can be short.", "Energies are from the valence-band top, and states are counted down to −12 eV. A shell may have gaps between its marks, so its centre is a mean and needn't be a level. Weight in a distant band can pull a mark far out, and the centre too.", "The shares of the highest filled and the lowest empty state are means over any states that are degenerate with them. Those within 0.3 eV can differ, since a flatter band nearby can outweigh that state.", "The rest of the states lies in shells that aren't named, such as most elements' outer s, or in no orbital, as between the atoms. Most metals' empty p shells aren't projected on, so their neighbours' counts and shares take in part of that weight.", "The d shells of Lu and Y are wide enough to take in part of the neighbours' states, so their weight in the filled states can be too high.", "r²SCAN puts Lu's filled 4f levels too high, so their centre is too shallow, and their share of the highest filled states can be too high.", "These states are calculated without spin–orbit coupling, which would split Lu 4f.", "The remaining notes are on the crystal's structure and ground state.", "In our tests on thirteen oxides of pentavalent V, the gap in r²SCAN was from 13% narrower than the measured one to 30% wider, and more often wider."], "structure": {"cell": {"a": 7.072, "c": 6.25}, "sites": [["Lu", "2a", 0, 0, 0], ["Y", "2c", 0, 0.5, 0.25], ["V", "2b", 0, 0, 0.5], ["V", "2d", 0, 0.5, 0.75], ["O", "8i", 0.1839, 0, 0.6763], ["O", "8i", 0.313, 0, 0.0772]], "relaxed_in": "r²SCAN", "starting_structure": "a guess, made by putting other elements into another crystal's structure, and relaxing or resizing it with learned potentials"}, "values": {"filled_shells": {"Lu 5d": {"electrons_per_atom": 1.1, "centre_eV": -2.65, "lower_mark_eV": -3.8, "upper_mark_eV": -1.0}, "Lu 4f": {"electrons_per_atom": 14.0, "centre_eV": -1.57, "lower_mark_eV": -2.0, "upper_mark_eV": -1.1}, "Y 4d": {"electrons_per_atom": 1.1, "centre_eV": -2.61, "lower_mark_eV": -3.8, "upper_mark_eV": -1.0}, "V 3d": {"electrons_per_atom": 2.9, "centre_eV": -3.06, "lower_mark_eV": -3.9, "upper_mark_eV": -1.8}, "O 2p": {"electrons_per_atom": 4.8, "centre_eV": -1.99, "lower_mark_eV": -3.7, "upper_mark_eV": -0.4}}, "shares_within_0.3_eV_of_the_valence_band_top_percent": {"O 2p": 95, "Lu 4f": 3, "the rest": 1}, "shares_within_0.3_eV_of_the_conduction_band_bottom_percent": {"V 3d": 70, "O 2p": 13, "Y 4d": 9, "Lu 5d": 8, "the rest": 1}, "shares_of_the_highest_filled_state_percent": {"O 2p": 99, "the rest": 1}, "shares_of_the_lowest_empty_state_percent": {"V 3d": 72, "Y 4d": 10, "Lu 5d": 10, "O 2p": 8}}, "ground_state": {"method": "r²SCAN", "program": "our DFT code", "energy_above_hull_meV_per_atom": 2, "magnetic_order": "none"}, "run_times": {"this_property": ["Our DFT code, r²SCAN single point with density of states (12 atoms, 6×6×6 k-mesh, 12×12×12 k-mesh for the density of states): 15 s on 16 vCPUs (AMD EPYC)."]}}